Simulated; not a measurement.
{"what": "One Ar atom of 25 eV hits α-quartz SiO₂(0001) with 9.7 geminal silanols per nm², after adding 5.6 HF per nm², along the normal, as an ion from a plasma would", "aimed_at": "a point 0.1 Å from the highest Si atom", "series": "Other records change one of the energy, the projectile, the angle, the aim and the surface.", "method": "Born–Oppenheimer dynamics on r²SCAN forces from plane-wave PAW DFT in VASP, at a cutoff of 400 eV, with the PAW files Si_GW, O_GW_new, H_GW, F_GW_new and Ar_GW, the Γ point, Gaussian smearing of 0.08 eV and no dipole correction. Our script moved the atoms by velocity Verlet, with a varying time step. The slab was relaxed in r²SCAN, to forces of 0.04 eV/Å, and starts at rest, with no thermal or zero-point motion. The Ar arrives as a neutral atom with 25 eV far from the surface, and stands for an ion that has been neutralised on its way in. The atoms at the slab's back are on weak springs, with friction and a mass of at least 16 daltons, so that they take up the shock as a deep solid would. Atoms over 4.8 Å to the side of the first contact have a weaker friction, which takes up what would have spread sideways, unless the projectile has touched them or they're off their sites. Spin-polarised states are tried as atoms come loose. They're also tried every 70 steps while a bond is broken. From 156 fs on, up to 32 more trials come every four steps while a recoil of B, C, N, O, S, Se, Mo or W that has been torn from its bonds has no moment, or has come back with a high spin (when a lower one is tried), and up to 20 of them every ten steps while a bond is broken and there's no spin. A torn recoil counts as loose. If a trial's state is lower, and the atom or group that gains the moment is loose, that gets the difference back as motion, having been pulled back by too high a state. Otherwise the difference is lost. Whatever comes clear of the slab is taken out of the cell, and its energy is corrected for the rest of its way by calculating it and the slab apart. The run ends 60 fs after the last atom had 1 eV or was on its way out, or at a limit of time or steps. It goes on for up to 510 fs after the hardest collision while a halogen, or a projectile heavier than He, is driven in and most of the energy is potential, since it may then rebound. This one reached its limit at 356 fs, and was continued while something was on its way out, for up to half as long again. If a bond has changed, an atom other than H is over 2 Å from its place, or the slab has gained or lost an atom, it's then relaxed with its back held, which is a sudden quench.", "surface": "The slab was cut from the bulk crystal, with five planes of Si. Its lowest layers are held at the bulk's places, and their cut bonds are capped with OH. Its top was annealed with the learned potential PET-MAD-S 1.6, and r²SCAN+rVV10 then chose among several forms. The modified layer is the lowest of 10,152 structures that a search on learned potentials tried, of which r²SCAN+rVV10 in our DFT code relaxed and ranked the best. It needn't be the form that a plasma leaves. The cell is Si₃₅O₈₄F₈H₃₆, over 144 Å², and 12.6 Å thick. Here only 49 atoms count as its back, and the rest are free. Before the impact, as judged by distance, 8 of the cell's 8 F atoms are already bonded to the host (as 5 SiF and 1 SiF₃), and these molecules or ions lie loose on it: 6 H₂O and 1 H₃O.", "known_errors": "This is one trajectory, and no yield or mean. The first collision changes smoothly with the aim and the energy, but what leaves and what damage stays can change wholly with a shift of a few tenths of an Å, as a real surface's vibrations would bring. The surface is undamaged, where one under a plasma is soon disordered. The electrons stay in their ground state, so an ion's neutralisation energy and any heating of the electrons are left out. Along the part of its path that lies no more than 1 Å outside the slab, Lindhard and Scharff's formula puts the projectile's loss to them at 1.2 eV (5% of its energy), which is only a rough guide for so slow an atom, and ignores the slab's gap, which should lessen it. The usual cells' sizes and frictions were tested with the learned potential NEP89 and a ZBL repulsion, on 780 impacts of Ar at 25 to 75 eV on 13 surfaces, against cells of about 800 to 1,500 atoms, which for the amorphous ones were wider but no deeper. The projectile's fate was the same in 97%, and the energy that it kept differed by a mean 0.4% of the impact's. Where either cell lost an atom off its top, both lost as many in about 70%. The counts of broken bonds differed by 28% of their mean. This sort of impact hasn't been checked against measurements.", "doubts": ["Some of these results are doubtful; see the notes after them."], "depths": "Depths count down from the host's top, which is the highest atom of its own elements in the slab at rest, outside any loose molecule, and are negative above that. Bonds are judged by distance.", "first_atoms_near_the_line_of_flight_in_r²SCAN": [{"atom": "O", "depth_Å": -3.08, "off_the_line_by_Å": 0.63, "bonded_to": "3 H", "its_shortest_bond_Å": 1.0, "Bader_charge_e": -1.38}, {"atom": "H", "depth_Å": -2.63, "off_the_line_by_Å": 0.63, "bonded_to": "1 O", "its_shortest_bond_Å": 1.03, "Bader_charge_e": 0.71}, {"atom": "H", "depth_Å": -2.64, "off_the_line_by_Å": 1.14, "bonded_to": "1 O", "its_shortest_bond_Å": 1.16, "Bader_charge_e": 0.67}, {"atom": "H", "depth_Å": -2.74, "off_the_line_by_Å": 1.54, "bonded_to": "1 O", "its_shortest_bond_Å": 1.0, "Bader_charge_e": 0.72}], "outcome_in_r²SCAN": "The Ar is reflected, and keeps 0.88 eV (3.5% of its energy). Knocked off the top: H₂O (from the loose H₃O), H₂O (loose before the impact) and H₂O (loose before the impact). Once relaxed, atoms of the slab that have moved by over 1 Å: 6 O, 2 F and 13 H (the deepest began 1.9 Å beneath the host's top), of which 2 took a like atom's place (2 with no change of bonds, as when a group turns). The furthest move is 7.34 Å. Bonds between its remaining atoms that are broken: 1 Si–O, 1 Si–F and 1 O–H. New ones: 2 O–H and 1 Si–F (0.97 to 1.58 Å).", "the_trajectory_in_r²SCAN": {"fs": 426, "steps": 493, "the_projectile's_greatest_depth_Å": -1.21, "its_closest_approaches_Å": {"F": 2.49, "H": 1.7, "O": 1.69}, "what_came_clear": [{"what": "H₂O (from the loose H₃O)", "through": "the top", "clear_after_fs": 288, "from_depths_Å": [-3.1, -2.6, -2.7], "kinetic_energy_when_taken_out_eV": 0.65, "degrees_from_the_normal_then": 64, "kinetic_energy_of_spinning_and_vibrating_then_eV": 0.17, "note": "It was taken out together with another H₂O, though on a wide surface they'd be over 6 Å apart. The rest of their way, as a pair, costs 0.15 eV, and whether they get away was judged by their common motion along the normal."}, {"what": "H₂O (loose before the impact)", "through": "the top", "clear_after_fs": 288, "from_depths_Å": [-1.9, -1.8, -1.0], "kinetic_energy_when_taken_out_eV": 0.22, "degrees_from_the_normal_then": 21, "kinetic_energy_of_spinning_and_vibrating_then_eV": 0.19, "note": "It was taken out together with another H₂O, though on a wide surface they'd be over 6 Å apart. The rest of their way, as a pair, costs 0.15 eV, and whether they get away was judged by their common motion along the normal."}, {"what": "H₂O (loose before the impact)", "through": "the top", "clear_after_fs": 350, "from_depths_Å": [-1.7, -0.9, -1.7], "kinetic_energy_far_away_eV": 0.47, "degrees_from_the_normal": 34, "cost_of_the_rest_of_its_way_when_taken_out_eV": 0.02, "kinetic_energy_of_spinning_and_vibrating_then_eV": 0.06}, {"what": "Ar", "through": "the top", "clear_after_fs": 426, "kinetic_energy_far_away_eV": 0.88, "degrees_from_the_normal": 52, "turned_by_degrees": 128, "cost_of_the_rest_of_its_way_when_taken_out_eV": 0.02}], "greatest_kinetic_energy_of_one_of_the_slab's_atoms_eV": {"Si": {"in_the_trajectory": 1.33, "from_a_head-on_collision_of_two_free_atoms": 24.24}, "O": {"in_the_trajectory": 11.08, "from_a_head-on_collision_of_two_free_atoms": 20.42}, "H": {"in_the_trajectory": 0.84, "from_a_head-on_collision_of_two_free_atoms": 2.4}, "F": {"in_the_trajectory": 5.98, "from_a_head-on_collision_of_two_free_atoms": 21.84}}, "where_the_energy_is_at_the_end_eV": {"the_motion_of_all_that_left": 2.49, "the_motion_of_all_that_stayed": 4.61, "potential_energy": 8.71, "taken_up_by_friction": 11.39, "lost_by_the_total's_error": -2.19}, "some_steps": {"columns": ["fs", "the projectile's depth, Å", "its kinetic energy, eV", "its nearest atom, Å", "the slab's kinetic energy, eV", "the potential energy, eV"], "rows": [[1.2, -6.35, 25.0, "O 3.33", 0.0, 0.0], [7.1, -5.7, 24.82, "O 2.70", 0.0, 0.17], [13.0, -5.06, 23.22, "O 2.10", 0.07, 1.68], [20.4, -4.35, 14.01, "O 1.69", 3.98, 7.01], [30.3, -3.72, 7.31, "H 2.14", 12.56, 5.12], [41.2, -3.19, 5.95, "O 2.24", 10.85, 8.28], [53.3, -2.7, 4.92, "O 2.30", 11.75, 8.44], [121.3, -1.23, 0.81, "O 2.35", 11.26, 12.56], [207.9, -2.09, 0.93, "O 2.92", 9.46, 11.45], [294.7, -3.31, 0.86, "H 2.34", 7.13, 9.74], [412.0, -4.82, 0.9, "H 3.20", 4.69, 8.82]]}}, "the_hardest_collision": {"about": "The step with the greatest force on the projectile, before anything had left. Its potential energy counts from the slab at rest and the projectile far away, and is a single point in each method on r²SCAN's structures.", "fs": 20.4, "depth_Å": -4.35, "nearest_atom": "O", "distance_Å": 1.69, "r²SCAN_force_eV_per_Å": 22.1, "the_projectile's_kinetic_energy_eV": 14.01, "potential_energy_eV": {"r²SCAN": 7.01, "r²SCAN+rVV10": 6.94, "PBEsol": 6.58, "RPBE": 7.27}, "the_methods'_spread": "0.69 eV, which is 3% of the impact's energy"}, "afterwards": {"about": "The slab was relaxed in r²SCAN to forces of 0.06 eV/Å, which can leave a few tenths of an eV of strain. The lasting energy is that of this slab, and of each atom or group that was taken out, relaxed and at rest, over the untouched slab's and the free projectile's. The other methods' are single points on r²SCAN's structures.", "lasting_energy_eV (negative is downhill)": {"r²SCAN": 2.24, "r²SCAN+rVV10": 2.6, "PBEsol": 2.47, "RPBE": 0.96}, "methods_on_its_sign": "they agree", "starting_places_with_no_like_atom_within_1_Å": "9 O, 1 F and 18 H", "the_furthest_moves_of_over_1_Å": ["H from 0.63 -0.01 2.63 to -4.45 5.20 1.66", "H from 1.53 5.67 0.77 to 0.34 12.10 3.47", "H from 0.01 5.66 1.14 to -0.01 11.95 1.96", "O from 0.90 5.40 1.47 to 0.24 11.44 2.77", "F from -0.43 1.07 0.04 to -3.22 2.19 -2.31", "H from 3.92 1.76 2.43 to 1.25 1.34 1.39", "H from -2.57 0.92 1.79 to -4.84 -0.61 2.30", "H from -5.73 3.50 -0.12 to -7.57 1.76 0.08", "H from -2.30 2.73 0.64 to -4.52 3.74 0.21", "H from -3.79 2.67 1.06 to -3.04 4.96 1.10"]}, "starting_structure": {"about": "36 atoms at and beneath the first contact, relaxed in r²SCAN. All places are in Cartesian Å, with x and y from the aim, and z from the host's top. The line of flight crosses x = y = 0 at z = -1.11.", "cell": [[6.439, 11.153, 0.0], [-12.878, 0.0, 0.0], [0.0, 0.0, 26.6]], "r²SCAN_gap_on_these_k-points_eV": 6.23, "atoms": ["O -0.06 0.62 3.08", "H 0.20 1.53 2.74", "H -1.09 0.35 2.64", "H 0.63 -0.01 2.63", "O -2.19 0.03 2.10", "O 1.74 -0.82 1.93", "H 2.48 -0.18 1.82", "H -2.57 0.92 1.79", "H 2.51 2.06 1.78", "O 0.94 2.74 1.74", "O 3.31 1.46 1.73", "H 0.93 3.75 1.68", "O -2.88 2.48 1.37", "H -1.92 -0.43 1.27", "H 1.58 -1.17 1.03", "H 0.55 2.44 0.89", "H -2.30 2.73 0.64", "H 3.95 1.58 0.10", "F -0.43 1.07 0.04", "F 3.84 -0.77 -0.04", "F -1.03 -1.12 -0.08", "O -0.30 -3.74 -0.14", "H -0.49 -2.77 -0.17", "F -4.31 0.44 -0.75", "F -0.79 3.55 -0.76", "F 1.07 -1.16 -0.91", "Si -0.09 -0.03 -1.11", "O 1.89 -3.79 -1.80", "O 1.00 0.98 -1.87", "O -2.71 -2.21 -1.87", "O -1.18 -0.15 -2.35", "O 3.48 -1.82 -2.39", "Si -2.19 -1.20 -3.02", "Si 1.43 1.96 -3.04", "O 1.12 -2.08 -3.69", "O 0.14 2.72 -3.70"]}, "notes_on_the_results": {"doubts": ["The total energy rose by up to 2.19 eV (9% of the impact's energy).", "The run reached its limit of steps at 356 fs, and was stopped at 426, while an atom was still fast or loose or might rebound, so more might yet have happened."]}, "run_times": ["r²SCAN relaxation in VASP (163 atoms): 2,503 s on 32 vCPUs (AMD EPYC).", "single points of a free atom or molecule in VASP, in several spin states (r²SCAN), 5 runs (1 to 6 atoms): 32 to 122 s each on 16 vCPUs (AMD EPYC, Intel Xeon).", "a leg of a r²SCAN trajectory in VASP, 7 runs (164 atoms): 5,323 to 7,405 s each on 32 vCPUs (AMD EPYC, Intel Xeon).", "single points in VASP (r²SCAN, r²SCAN+rVV10, PBEsol, RPBE), 3 runs (154 to 164 atoms): 231 to 298 s each on 32 vCPUs (AMD EPYC, Intel Xeon).", "single points of a free atom or molecule in VASP, in several spin states (r²SCAN, r²SCAN+rVV10, PBEsol, RPBE), 4 runs (1 to 3 atoms): 54 to 82 s each on 16 vCPUs (AMD EPYC, Intel Xeon).", "r²SCAN relaxation in VASP, after an impact, 2 runs (154 atoms): 1,546 to 4,574 s each on 32 vCPUs (AMD EPYC, Intel Xeon).", "r²SCAN relaxation in VASP, after an impact, 3 runs (3 atoms): 76 to 121 s each on 4 vCPUs (AMD EPYC, Intel Xeon).", "r²SCAN single point in VASP, with Bader's charges by critic2 (163 atoms): 292 s on 32 vCPUs (Intel Xeon)."]}